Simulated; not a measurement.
{"material": "amorphous Si₈₉Mg₁₁ oxide", "family": "silicate, aluminate and oxynitride glasses", "design": {"Al": 0, "Mg": 11, "Sr": 0, "La": 0, "Y": 0, "Sc": 0, "Ta": 0, "Ti": 0, "nitrogen": 0}, "nominal_atomic_percent": {"Si": 30.8, "Mg": 3.81, "O": 65.4}, "method": "One small cell of this glass, which a learned potential quenched from the melt. r²SCAN in the DFT code relaxed the atoms without spin, in a cell whose volume the potential had set, and HSE06 was run on the result. A gap lies between a cell's highest filled and lowest empty levels at Γ, so tail and defect states count. The formation energy is from the elements' crystals and O₂ and N₂ molecules, with no correction. The quench is many orders of magnitude faster than any real melt's, and the glass has no hydrogen or pores, so a deposited film may be denser or lighter. This composition may crystallise or unmix when it is really melted.", "check_against_measurements": "None of these values has been checked against measurements.", "atoms_in_the_cell": {"Mg": 3, "O": 53, "Si": 25}, "shows_crystalline_order": false, "formation_energy_ev_per_atom": -2.898, "r2scan_gap_ev": 5.134, "hse06_gap_ev": 6.242, "relaxation": {"converged": true, "steps": 9, "energy_change_ev": -0.11, "largest_force_left_ev_per_angstrom": 0.029}, "structure_from_the_learned_potential": {"cubic_cell_side_angstrom": 10.644, "positions_angstrom": {"Mg": [[2.902, 8.273, 10.514], [3.584, 2.972, 3.107], [6.418, 1.459, 2.99]], "O": [[8.873, 9.328, 4.202], [7.961, 9.616, 8.328], [3.916, 4.768, 2.728], [10.349, 10.359, 8.891], [8.153, 0.34, 6.109], [10.414, 4.153, 0.776], [8.207, 1.155, 3.47], [5.655, 5.106, 0.649], [7.224, 9.384, 0.742], [1.58, 3.291, 7.193], [10.127, 8.015, 7.739], [2.188, 0.675, 6.758], [10.048, 4.264, 6.129], [5.421, 7.871, 5.008], [5.344, 0.153, 1.873], [10.382, 2.196, 4.581], [2.359, 1.468, 4.333], [4.703, 8.69, 0.132], [5.281, 0.523, 10.189], [7.884, 3.473, 4.939], [6.388, 10.251, 4.323], [1.316, 3.18, 2.73], [1.839, 7.811, 9.055], [9.804, 4.448, 3.412], [1.378, 9.634, 4.871], [7.827, 6.921, 4.41], [8.028, 3.755, 10.566], [1.635, 7.501, 6.373], [5.875, 3.421, 6.658], [9.994, 1.766, 10.477], [3.954, 2.183, 7.905], [6.582, 1.306, 7.987], [1.058, 5.844, 2.173], [3.499, 2.019, 1.37], [3.917, 10.084, 5.103], [5.76, 6.72, 2.679], [9.163, 8.177, 10.133], [3.399, 6.8, 1.359], [6.089, 2.508, 1.12], [5.926, 5.262, 4.909], [9.763, 9.808, 1.365], [1.623, 1.611, 9.088], [10.497, 7.447, 4.325], [5.877, 9.724, 6.813], [1.512, 8.513, 1.719], [0.73, 5.679, 7.947], [9.981, 3.68, 8.744], [5.432, 2.727, 4.103], [0.755, 0.483, 2.696], [5.752, 3.433, 9.295], [2.401, 7.384, 3.88], [1.333, 10.537, 0.247], [8.811, 7.614, 2.142]], "Si": [[0.312, 4.424, 2.257], [4.706, 5.786, 1.837], [0.929, 1.809, 3.565], [0.263, 4.22, 7.508], [2.477, 0.105, 5.294], [8.673, 8.705, 0.942], [9.587, 3.343, 10.285], [0.967, 7.278, 7.848], [6.413, 3.771, 0.082], [4.837, 1.413, 0.85], [2.092, 7.052, 2.34], [6.22, 6.681, 4.235], [5.368, 9.442, 5.31], [9.487, 3.573, 4.768], [5.536, 2.548, 7.955], [0.472, 0.777, 9.814], [2.371, 1.969, 7.723], [8.014, 10.636, 4.514], [7.153, 10.592, 7.336], [5.687, 9.83, 0.506], [6.27, 3.692, 5.11], [9.012, 7.797, 3.765], [1.278, 8.002, 4.902], [9.413, 9.039, 8.761], [0.687, 9.969, 1.602]]}}, "structure_relaxed_by_dft": {"cubic_cell_side_angstrom": 10.644, "positions_angstrom": {"Mg": [[3.08, 8.083, 10.396], [3.606, 2.951, 3.111], [6.433, 1.44, 2.963]], "O": [[8.911, 9.338, 4.258], [7.984, 9.645, 8.285], [3.904, 4.755, 2.758], [10.363, 10.354, 8.942], [8.103, 0.419, 6.068], [10.372, 4.181, 0.796], [8.228, 1.114, 3.396], [5.642, 5.082, 0.674], [7.245, 9.509, 0.775], [1.545, 3.278, 7.187], [10.137, 8.027, 7.761], [2.208, 0.673, 6.758], [10.0, 4.261, 6.159], [5.406, 7.855, 5.014], [5.288, 0.16, 1.879], [10.388, 2.213, 4.592], [2.358, 1.48, 4.333], [4.83, 8.611, 0.109], [5.178, 0.502, 10.203], [7.882, 3.454, 4.877], [6.418, 10.213, 4.282], [1.292, 3.17, 2.721], [1.869, 7.794, 9.023], [9.829, 4.484, 3.447], [1.397, 9.625, 4.902], [7.825, 6.933, 4.415], [8.004, 3.725, 10.57], [1.607, 7.471, 6.361], [5.91, 3.389, 6.647], [10.014, 1.789, 10.5], [3.943, 2.216, 7.886], [6.559, 1.294, 8.02], [1.081, 5.841, 2.171], [3.466, 2.054, 1.371], [3.941, 10.109, 5.065], [5.751, 6.7, 2.697], [9.119, 8.207, 10.136], [3.408, 6.79, 1.36], [6.054, 2.49, 1.113], [5.926, 5.24, 4.9], [9.778, 9.838, 1.36], [1.629, 1.616, 9.095], [10.509, 7.447, 4.275], [5.887, 9.741, 6.785], [1.497, 8.508, 1.728], [0.716, 5.672, 7.955], [9.978, 3.685, 8.77], [5.443, 2.699, 4.098], [0.746, 0.455, 2.742], [5.724, 3.435, 9.3], [2.414, 7.386, 3.878], [1.372, 10.592, 0.285], [8.766, 7.667, 2.146]], "Si": [[0.308, 4.437, 2.271], [4.706, 5.756, 1.87], [0.922, 1.809, 3.567], [0.24, 4.216, 7.52], [2.495, 0.109, 5.288], [8.663, 8.758, 0.942], [9.571, 3.349, 10.302], [0.959, 7.269, 7.849], [6.387, 3.751, 0.089], [4.782, 1.414, 0.856], [2.098, 7.069, 2.334], [6.223, 6.673, 4.25], [5.392, 9.44, 5.282], [9.481, 3.586, 4.78], [5.531, 2.548, 7.958], [0.487, 0.789, 9.849], [2.361, 1.976, 7.717], [8.024, 0.008, 4.488], [7.15, 10.617, 7.31], [5.679, 9.843, 0.522], [6.274, 3.672, 5.099], [9.006, 7.818, 3.764], [1.28, 7.991, 4.895], [9.411, 9.052, 8.767], [0.705, 9.964, 1.603]]}}, "run_times": ["a learned potential's quench at 7 K/ps in LAMMPS, 4 melts to a run, 4 runs (399 to 401 atoms): 3,807 to 4,211 s each on 4 vCPUs (AMD EPYC).", "a learned potential's quench of 6 small cells in LAMMPS (81 atoms): 192 s on 4 vCPUs (Intel Xeon).", "r²SCAN relaxation, 6 runs (81 atoms): 17 to 93 s each on 16 vCPUs (AMD EPYC, Intel Xeon).", "r²SCAN single point, 6 runs (81 atoms): 7 to 23 s each on 16 vCPUs (Intel Xeon).", "HSE06 single point, 6 runs (81 atoms): 14 to 40 s each on 16 vCPUs (AMD EPYC, Intel Xeon)."]}